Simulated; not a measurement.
{"formula": "Rb2TiHF7", "space_group": "P2_1/m", "property": "orbital make-up of the electronic states", "method": {"name": "r²SCAN, with Löwdin's projections of the states", "program": "our DFT code", "known_error": "In our tests on 61 crystals, our DFT code and VASP agreed within 0.05 eV on a centre and 1 point on a share nine times in ten, but another choice of orbitals often changes a share by 10 to 60% of itself, and typically moves a centre by 0.1 eV, or by 0.3 for an early metal's d and 0.7 for a metal's p."}, "notes": ["Our DFT code projects the states on free atoms' orbitals, made orthogonal by Löwdin's method, and our own script averages over energy, so counts and shares are approximate.", "A shell's centre is the mean energy of the middle 80% of its filled states, over all its element's atoms, and its marks are the means around their 10% and 90% points. Its count includes its share of the bonds, so a formally empty shell has one too.", "What a shell has below the lowest energy that is counted, as in the 2s bands of N, O and F, is left out, so its count can be short.", "Energies are from the valence-band top, and states are counted down to −12 eV, or −17 for Rb 4p. A shell may have gaps between its marks, so its centre is a mean and needn't be a level. Weight in a distant band can pull a mark far out, and the centre too.", "The shares of the highest filled and the lowest empty state are means over any states that are degenerate with them. Those within 0.3 eV can differ, since a flatter band nearby can outweigh that state.", "The rest of the states lies in shells that aren't named, such as most elements' outer s, or in no orbital, as between the atoms. Most metals' empty p shells aren't projected on, so their neighbours' counts and shares take in part of that weight.", "These states are calculated without spin–orbit coupling, which would split Rb 4p.", "The remaining notes are on the crystal's structure and ground state.", "The gap of a halide in r²SCAN is typically 25 to 35% too narrow, by our tests."], "structure": {"cell": {"a": 6.512, "b": 6.108, "c": 9.057, "beta": 99.97}, "sites": [["Rb", "2e", 0.1771, 0.25, 0.1613], ["Rb", "2e", 0.7681, 0.25, 0.5117], ["Ti", "2e", 0.3076, 0.25, 0.7135], ["H", "2e", 0.6482, 0.25, 0.9485], ["F", "2e", 0.2187, 0.25, 0.5048], ["F", "2e", 0.4136, 0.25, 0.9232], ["F", "2e", 0.7966, 0.25, 0.9506], ["F", "4f", 0.1104, 0.0352, 0.73], ["F", "4f", 0.4971, 0.5335, 0.3109]], "relaxed_in": "r²SCAN", "starting_structure": "a guess, made by putting other elements into another crystal's structure, and relaxing or resizing it with learned potentials"}, "values": {"filled_shells": {"Rb 4p": {"electrons_per_atom": 6.0, "centre_eV": -6.09, "lower_mark_eV": -6.2, "upper_mark_eV": -5.6}, "Ti 3d": {"electrons_per_atom": 1.7, "centre_eV": -2.25, "lower_mark_eV": -2.6, "upper_mark_eV": -1.9}, "H 1s": {"electrons_per_atom": 0.3, "centre_eV": -4.83, "lower_mark_eV": -5.2, "upper_mark_eV": -4.8}, "F 2p": {"electrons_per_atom": 5.6, "centre_eV": -1.15, "lower_mark_eV": -2.8, "upper_mark_eV": -0.1}}, "shares_within_0.3_eV_of_the_valence_band_top_percent": {"F 2p": 99, "the rest": 1}, "shares_within_0.3_eV_of_the_conduction_band_bottom_percent": {"Ti 3d": 81, "F 2p": 16, "the rest": 3}, "shares_of_the_highest_filled_state_percent": {"F 2p": 100}, "shares_of_the_lowest_empty_state_percent": {"Ti 3d": 81, "F 2p": 15, "the rest": 4}}, "ground_state": {"method": "r²SCAN", "program": "our DFT code", "energy_above_hull_meV_per_atom": 1, "magnetic_order": "none"}, "notes_on_the_results": {"notes": ["The highest energy at which Rb 4p holds most of the states is −5.95 eV, and the next band begins 1.05 eV above that."]}, "run_times": {"this_property": ["Our DFT code, r²SCAN single point with density of states (22 atoms, 48 k-points, 567-point k-mesh for the density of states): 35 s on 16 vCPUs (AMD EPYC)."]}}